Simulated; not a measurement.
{"formula": "Bi2ZnO4", "space_group": "P4_2/mbc", "property": "phonon spectrum", "method": {"name": "harmonic phonons by finite displacements in r²SCAN", "program": "Our DFT code for the forces and phonopy 4.13 for the interpolation, with our own scripts for the force constants and sums", "known_error": "In our tests of r²SCAN, 11 of 136 crystals with a measured structure had an imaginary mode, and in 7 crystals whose lowest mode was at 20i to 73i cm⁻¹, VASP's lay within 9 cm⁻¹ of it."}, "notes": ["The force constants are from frozen waves at 6 distinct wavevectors, on a superlattice that is at least 12 Å across.", "The LO–TO splitting is from Born charges and ε∞ found by perturbation theory in our DFT code with r²SCAN.", "The zone's boundary is listed only where a wave doubles the cell.", "The dispersion's lines are in the reciprocal axes of the conventional cell, and run from Γ up to the wave that doubles the primitive cell. A point with * is interpolated, which is least sure for the lowest branches, and can make a real mode imaginary. At ζ = 0 the longitudinal modes have their shift for that direction.", "A negative frequency is an imaginary one.", "The vibrations are calculated without spin–orbit coupling, which can shift them with such heavy atoms."], "caution": "Some of these results are doubtful; see the notes after them.", "structure": {"cell": {"a": 8.539, "c": 6.209}, "sites": [["Bi", "8h", 0.1602, 0.1709, 0], ["Zn", "4d", 0, 0.5, 0.25], ["O", "8g", 0.1748, 0.6748, 0.25], ["O", "8h", 0.1443, 0.4125, 0]], "relaxed_in": "r²SCAN", "starting_structure": "a guess, made by putting other elements into another crystal's structure, and relaxing or resizing it with learned potentials"}, "values": {"has_imaginary_modes": true, "most_imaginary_frequency_cm-1": -48, "most_imaginary_at": "X", "highest_frequency_cm-1": 698, "optical_frequencies_at_gamma_cm-1": [-42, -42, -40, 45, 47, 61, 61, 64, 64, 66, 71, 71, 72, 75, 79, 86, 102, 108, 108, 110, 110, 113, 124, 125, 134, 134, 134, 139, 145, 147, 147, 170, 190, 190, 191, 191, 192, 220, 220, 225, 227, 231, 231, 270, 273, 273, 278, 284, 289, 289, 293, 302, 342, 356, 359, 359, 375, 410, 440, 440, 461, 461, 472, 496, 498, 537, 547, 547, 552, 552, 556, 562, 563, 563, 566, 598, 639, 663, 668, 668, 698], "frequencies_at_zone_boundary_cm-1": {"X": [-48, -48, 27, 27, 34, 34, 40, 40, 53, 53, 63, 63, 72, 72, 72, 72, 80, 80, 94, 94, 110, 110, 113, 113, 114, 114, 122, 122, 129, 129, 151, 151, 153, 153, 166, 166, 188, 188, 196, 196, 220, 220, 228, 228, 230, 230, 271, 271, 280, 280, 287, 287, 317, 317, 325, 325, 335, 335, 374, 374, 433, 433, 456, 456, 489, 489, 496, 496, 540, 540, 554, 554, 562, 562, 564, 564, 568, 568, 625, 625, 666, 666, 690, 690], "M": [-32, -32, -24, -24, 14, 14, 26, 26, 62, 62, 65, 65, 77, 77, 82, 82, 84, 84, 90, 90, 95, 95, 108, 108, 116, 116, 132, 132, 135, 135, 147, 147, 156, 156, 174, 174, 178, 178, 188, 188, 210, 210, 228, 228, 229, 229, 274, 274, 280, 280, 306, 306, 307, 307, 326, 326, 337, 337, 361, 361, 450, 450, 461, 461, 486, 486, 487, 487, 542, 542, 543, 543, 563, 563, 564, 564, 589, 589, 624, 624, 670, 670, 683, 683], "Z": [-30, -30, 53, 53, 54, 54, 54, 54, 57, 57, 58, 58, 76, 76, 77, 77, 82, 82, 99, 99, 121, 121, 122, 122, 127, 127, 149, 149, 151, 151, 152, 152, 169, 169, 171, 171, 179, 179, 181, 181, 191, 191, 195, 195, 271, 271, 277, 277, 281, 281, 299, 299, 305, 305, 323, 323, 347, 347, 364, 364, 436, 436, 439, 439, 462, 462, 481, 481, 531, 531, 542, 542, 566, 566, 581, 581, 627, 627, 652, 652, 667, 667, 668, 668], "R": [18, 18, 26, 26, 38, 38, 52, 52, 61, 61, 62, 62, 76, 76, 78, 78, 93, 93, 101, 101, 115, 115, 119, 119, 131, 131, 140, 140, 150, 150, 150, 150, 158, 158, 170, 170, 182, 182, 186, 186, 193, 193, 197, 197, 266, 266, 269, 269, 300, 300, 309, 309, 319, 319, 323, 323, 341, 341, 343, 343, 435, 435, 450, 450, 469, 469, 476, 476, 534, 534, 537, 537, 570, 570, 572, 572, 642, 642, 645, 645, 661, 661, 668, 668], "A": [28, 28, 28, 28, 32, 32, 32, 32, 63, 63, 63, 63, 80, 80, 80, 80, 92, 92, 92, 92, 117, 117, 117, 117, 137, 137, 137, 137, 149, 149, 149, 149, 168, 168, 168, 168, 184, 184, 184, 184, 192, 192, 192, 192, 271, 271, 271, 271, 309, 309, 309, 309, 325, 325, 325, 325, 330, 330, 330, 330, 453, 453, 453, 453, 467, 467, 467, 467, 535, 535, 535, 535, 568, 568, 568, 568, 653, 653, 653, 653, 656, 656, 656, 656]}, "dispersion_cm-1": {"(ζ, 0, 0)": {"ζ = 0": [-42, -42, -40, 0, 0, 0, 45, 47, 61, 61, 64, 66, 70, 71, 72, 75, 75, 79, 86, 102, 108, 108, 110, 111, 113, 124, 125, 134, 134, 135, 139, 145, 147, 147, 170, 190, 190, 191, 191, 192, 220, 220, 225, 227, 231, 231, 270, 273, 278, 284, 287, 289, 293, 302, 309, 342, 356, 359, 359, 375, 410, 440, 461, 461, 472, 496, 496, 498, 537, 547, 552, 553, 556, 562, 563, 563, 566, 598, 598, 639, 663, 668, 679, 698], "ζ = 1/4*": [-47, -45, -22, 19, 25, 25, 41, 42, 59, 59, 64, 65, 69, 70, 72, 73, 79, 81, 90, 99, 108, 109, 111, 112, 113, 121, 124, 127, 128, 137, 143, 146, 150, 152, 166, 181, 189, 189, 192, 196, 218, 223, 225, 228, 230, 231, 270, 272, 278, 283, 288, 290, 296, 309, 318, 335, 346, 350, 364, 379, 419, 440, 456, 459, 480, 496, 496, 496, 537, 547, 551, 556, 557, 562, 563, 563, 565, 583, 611, 635, 664, 667, 683, 695], "ζ = 11/24*": [-48, -47, 24, 29, 32, 35, 39, 40, 51, 55, 62, 63, 71, 72, 72, 72, 80, 81, 94, 95, 110, 110, 113, 113, 113, 115, 123, 123, 128, 130, 150, 151, 153, 153, 165, 168, 188, 188, 195, 196, 219, 221, 227, 228, 230, 230, 271, 271, 280, 281, 287, 288, 313, 320, 322, 329, 332, 338, 373, 376, 431, 435, 455, 456, 488, 491, 496, 496, 540, 541, 554, 555, 562, 562, 564, 564, 565, 570, 623, 627, 665, 666, 688, 691], "ζ = 1/2": [-48, -48, 27, 27, 34, 34, 40, 40, 53, 53, 63, 63, 72, 72, 72, 72, 80, 80, 94, 94, 110, 110, 113, 113, 114, 114, 122, 122, 129, 129, 151, 151, 153, 153, 166, 166, 188, 188, 196, 196, 220, 220, 228, 228, 230, 230, 271, 271, 280, 280, 287, 287, 317, 317, 325, 325, 335, 335, 374, 374, 433, 433, 456, 456, 489, 489, 496, 496, 540, 540, 554, 554, 562, 562, 564, 564, 568, 568, 625, 625, 666, 666, 690, 690]}, "(ζ, ζ, 0)": {"ζ = 0": [-42, -42, -40, 0, 0, 0, 45, 47, 61, 61, 64, 66, 70, 71, 72, 75, 75, 79, 86, 102, 108, 108, 110, 111, 113, 124, 125, 134, 134, 135, 139, 145, 147, 147, 170, 190, 190, 191, 191, 192, 220, 220, 225, 227, 231, 231, 270, 273, 278, 284, 287, 289, 293, 302, 309, 342, 356, 359, 359, 375, 410, 440, 461, 461, 472, 496, 496, 498, 537, 547, 552, 553, 556, 562, 563, 563, 566, 598, 598, 639, 663, 668, 679, 698], "ζ = 5/24*": [-48, -37, -33, -7, 29, 35, 38, 40, 53, 61, 63, 65, 71, 72, 73, 76, 78, 84, 85, 97, 106, 108, 110, 113, 114, 121, 122, 124, 134, 138, 141, 147, 149, 153, 165, 184, 186, 188, 189, 195, 218, 220, 223, 228, 230, 230, 270, 274, 278, 283, 291, 291, 308, 309, 311, 333, 347, 348, 360, 379, 423, 444, 455, 461, 480, 489, 495, 497, 537, 547, 549, 549, 562, 563, 563, 565, 566, 586, 613, 635, 664, 669, 681, 694], "ζ = 1/4*": [-47, -34, -33, -8, 30, 35, 38, 39, 50, 62, 63, 64, 72, 73, 74, 77, 78, 85, 85, 96, 106, 106, 110, 112, 114, 120, 121, 125, 134, 137, 145, 147, 151, 153, 164, 183, 184, 188, 189, 195, 217, 218, 224, 229, 229, 230, 270, 275, 279, 282, 292, 293, 309, 312, 315, 329, 344, 345, 360, 378, 428, 445, 455, 461, 482, 488, 494, 496, 538, 546, 548, 548, 562, 563, 563, 565, 570, 586, 616, 633, 664, 669, 681, 693], "ζ = 1/2": [-32, -32, -24, -24, 14, 14, 26, 26, 62, 62, 65, 65, 77, 77, 82, 82, 84, 84, 90, 90, 95, 95, 108, 108, 116, 116, 132, 132, 135, 135, 147, 147, 156, 156, 174, 174, 178, 178, 188, 188, 210, 210, 228, 228, 229, 229, 274, 274, 280, 280, 306, 306, 307, 307, 326, 326, 337, 337, 361, 361, 450, 450, 461, 461, 486, 486, 487, 487, 542, 542, 543, 543, 563, 563, 564, 564, 589, 589, 624, 624, 670, 670, 683, 683]}, "(0, 0, ζ)": {"ζ = 0": [-42, -42, -40, 0, 0, 0, 45, 47, 61, 61, 64, 64, 71, 71, 72, 75, 79, 86, 87, 102, 108, 108, 110, 110, 113, 124, 134, 134, 134, 135, 139, 145, 147, 147, 170, 190, 190, 191, 191, 192, 220, 220, 225, 227, 231, 231, 270, 273, 273, 284, 289, 289, 293, 302, 338, 342, 356, 359, 359, 375, 410, 440, 440, 461, 461, 472, 496, 498, 537, 547, 547, 553, 553, 556, 562, 563, 563, 598, 639, 663, 668, 668, 672, 698], "ζ = 1/4*": [-34, -34, 35, 41, 41, 43, 48, 51, 58, 58, 61, 61, 72, 75, 83, 86, 87, 87, 96, 96, 98, 100, 122, 122, 125, 131, 131, 131, 133, 137, 143, 156, 156, 157, 164, 180, 186, 186, 188, 188, 206, 206, 214, 216, 257, 257, 273, 274, 274, 287, 287, 288, 289, 303, 344, 348, 348, 348, 353, 373, 418, 437, 437, 461, 463, 463, 487, 488, 532, 532, 546, 546, 550, 565, 567, 593, 599, 599, 647, 663, 663, 665, 671, 688], "ζ = 1/2": [-30, -30, 53, 53, 54, 54, 54, 54, 57, 57, 58, 58, 76, 76, 77, 77, 82, 82, 99, 99, 121, 121, 122, 122, 127, 127, 149, 149, 151, 151, 152, 152, 169, 169, 171, 171, 179, 179, 181, 181, 191, 191, 195, 195, 271, 271, 277, 277, 281, 281, 299, 299, 305, 305, 323, 323, 347, 347, 364, 364, 436, 436, 439, 439, 462, 462, 481, 481, 531, 531, 542, 542, 566, 566, 581, 581, 627, 627, 652, 652, 667, 667, 668, 668]}}, "density_of_states": {"bin_width_cm-1": 40, "percent_of_modes": [5, 11, 10, 11, 9, 4, 4, 7, 6, 1, 2, 6, 2, 6, 4, 3, 5, 1], "percent_imaginary": 2.3}, "mean_frequency_cm-1": null, "zero_point_energy_meV_per_atom": null, "vibrational_entropy_J_per_K_mol_atoms": null, "isochoric_heat_capacity_J_per_K_mol_atoms": null}, "ground_state": {"method": "r²SCAN", "program": "our DFT code", "energy_above_hull_meV_per_atom": 49, "magnetic_order": "none"}, "notes_on_the_results": {"notes": ["There are imaginary modes at 4 of the 6 wavevectors that were calculated. The lowest calculated mode is 48i cm⁻¹ at X. It has 61% of its kinetic energy on O and 30% on Bi. O moves furthest. So the crystal would distort at 0 K, unless zero-point motion prevents it. Heat can make such a structure stable, which harmonic phonons can't show.", "The optical frequencies at Γ are without the shift of the longitudinal modes, which takes none above the highest.", "The sums over the modes don't count as values, since they need every mode to be real. With every imaginary mode, which is 2.3% of all, taken as a real one of the same size, the sums over the zone give a mean frequency of 276 cm⁻¹, a zero-point energy of 51.3 meV per atom, and at 298 K an entropy of 29.0 and a heat capacity of 20.7 J/(K·mol of atoms). The lowest gap in the spectrum runs from 379 to 410 cm⁻¹.", "The remaining notes are on the crystal's structure and ground state.", "Without spin–orbit coupling, a wide gap in r²SCAN of an oxide of Bi is typically within about 10% of the measured edge of absorption."]}, "run_times": {"this_property": ["Our DFT code, r²SCAN single point (28 atoms, 64 k-points): 60 s on 4 vCPUs (Intel Xeon).", "Our DFT code, r²SCAN single point, 57 runs: from 12 s (28 atoms, 64 k-points) to 3.1 min (56 atoms, 32 k-points) on 16 vCPUs, summing to 86 min.", "Our DFT code, r²SCAN DFPT permittivity and Born charges with their ground state (28 atoms, 54 k-points, further k-points of its own for the field's response): 21 s on 16 vCPUs (AMD EPYC).", "phonopy, phonon spectrum and thermal properties from given force constants (28 atoms): 5 s on 4 vCPUs (AMD EPYC).", "phonopy, phonon density of states from given force constants (28 atoms): 2 s on 4 vCPUs (AMD EPYC).", "phonopy, phonon dispersion from given force constants (28 atoms): 2 s on 4 vCPUs (AMD EPYC).", "Together these used 23 vCPU-hours."]}}